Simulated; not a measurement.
{"reaction": "Si(CH3)3(NHSi(CH3)3) + SiH(OSiH3)3 → SiH(CH3)3 + Si(CH3)3(NHSi(OSiH3)3)", "site": "SiH(OSiH3)3 stands for a hydride. The surface is silica.", "what": "Exchange. It breaks Si–N and Si–H, and makes Si–H and Si–N.", "about": "In area-selective deposition, unwanted growth often starts at a few sites or flaws of the surface that should stay bare. This is one first reaction at such a site, of a precursor, a fragment of one, an inhibitor, a co-reactant or a by-product. The second reactant is a small molecule that stands for one site of a surface, and its other groups only cap the bonds that would go on into the solid. It's free in the gas, so it lacks the solid's stiffness, crowding and neighbouring sites, and a cap that bends round and binds can set a value or a trend. Each molecule is taken as a monomer, though some dimerise, as many of Al's do. The entropies and rates are those of two free molecules, so they don't give a chance of sticking to a surface. The reaction was listed by rule, so the same pair may react faster in another way, and its molecules may never have been made. A complex may be held by a cap, and needn't be the lowest. Formulas show which atoms were joined at the start, and no multiple bonds.", "method": {"program": "PySCF 2.15.1, in Gaussian basis sets with density fitting. Elements beyond Kr have scalar-relativistic core potentials, and lighter ones no relativity.", "search": "The learned potential OrbMol-v2 searched each molecule's shapes, conformers and spins. It sought the path from random guesses with the bonds half made, and by drawing the free molecules together, and followed each saddle down on both sides. Isomers of one complex are taken to interconvert freely.", "structures": "The lowest few forms of each molecule and the lowest path's saddles were relaxed in ωB97X-D3(BJ), in def2-TZVP with def2-SVP on C and H. So were that path's intermediates, and the reactants' complex and the deepest one where the potential binds them by over 34 kJ/mol, in one whole spin. That functional also gave the harmonic vibrations (by finite differences), the dipoles, the Mayer bond orders and the Hirshfeld charges, whose free atoms are spherical, spin-restricted Hartree–Fock ones.", "energies": "Single points on those structures in def2-TZVPD, with no counterpoise correction. ωB97M-V is the main method, and each molecule has the spin that is lowest in it. Open shells are unrestricted, and so is a singlet saddle, pair's complex or molecule with a partly filled d shell, where ωB97X-D3(BJ) finds that lower. Those states were tested for stability only in that functional, from which the others start. The d⁰ molecules of Cr, Ru and Os were tested too, unless a doubt says otherwise, but are taken as open shells only where all four functionals prefer that by 8 kJ/mol or more, since exact exchange favours it. Other singlet molecules are restricted and untested. r²SCAN has no exact exchange, and usually puts barriers too low. Spin–orbit coupling is left out, but for the levels of free O, OH and halogen atoms, which are from separate first-order PBE0 runs in our DFT code.", "thermal_terms": "Ideal gases at 1 bar, of rigid rotors with unscaled harmonic vibrations, each in one conformer. The entropy of modes under about 100 cm⁻¹ is damped by Grimme's formula. All the methods share these terms.", "rates": "Transition-state theory from the free reactants over each saddle, with Eckart's tunnelling. That is in series with their meeting, as hard spheres 5 Å across, and with the products' parting, by detailed balance with such a meeting (or for a single product, with its falling apart at kT/h). They're forward rates, in the limit of high pressure, with any complex in a steady state. An error of 10 kJ/mol changes one eightfold at 300 °C. The shared entropies' error can be tenfold too, and isn't in the spread."}, "known_errors": ["Against measurements on small molecules, ωB97M-V missed three of our five marks. Its reaction enthalpies are off by 7 kJ/mol on average (8%) in 27 cases with no transition metal, which passed, and by 20 (24%) in 14 with one, which missed. Its 16 rates of abstraction are off threefold on average, which passed. Its 12 other rates are off twentyfold, and their changes between like cases by 106%, which missed. The worst are its only two of transition metals: Ti(NMe2)4 with NH3 is ten million times too slow, for no known reason, and Fe(CO)4 with H2, which changes spin, 20,000 times too fast. Its 20 activation energies are off by 7 kJ/mol (42%), which missed. In that order CCSD(T), which lacks that Ti case, is off by 6%, 16%, elevenfold, eightfold and 21%. Four more cases have no calculated rate. Nearly all the rates are of silanes and germanes, and none is of Mo, W, Ru, Rh or Ir, nor of an exchange between centres, a silylation, an addition to an oxo or a transfer of O.", "In 47 random cases with a rate, most of them small, a separate search from other random starts gave one over ten times higher in 1 (2%), by 300,000 times, and over ten times lower in 2.", "DFT refines only the potential's lowest saddle for a stage, unless that fails. ", "No site's model was checked against a measurement on a surface. So a small difference between two sites may be chance."], "molecules": {"Si(CH3)3(NHSi(CH3)3)": {"spin": "singlet", "reacting_bonds": ["Si–N 1.73 Å, order 1.08"], "charges_e": ["Si +0.42"], "dipole_D": 0.46, "symmetry_number": 2}, "SiH(OSiH3)3": {"spin": "singlet", "reacting_bonds": ["Si–H 1.47 Å, order 0.97"], "charges_e": ["Si +0.56"], "dipole_D": 0.9, "symmetry_number": 3}, "SiH(CH3)3": {"spin": "singlet", "reacting_bonds": ["Si–H 1.49 Å, order 0.94"], "charges_e": ["Si +0.36"], "dipole_D": 0.64, "symmetry_number": 3}, "Si(CH3)3(NHSi(OSiH3)3)": {"spin": "singlet", "reacting_bonds": ["Si–N 1.69 Å, order 1.25"], "charges_e": ["Si +0.58"], "dipole_D": 1.21, "symmetry_number": 1}}, "reaction_enthalpy_at_298_K_kJ_mol": {"ωB97M-V": -22.7, "PW6B95-D3(BJ)": -22.3, "PBE0-D3(BJ)": -25.0, "r²SCAN-D4": -25.3, "range": "3.0 kJ/mol, 13% of their mean size", "signs": "agree"}, "of_which_zero_point_kJ_mol": -0.6, "reaction_entropy_at_298_K_J_mol_K": -7.6, "ωB97M-V_reaction_free_energy_at_1_bar_kJ_mol": {"100 °C": -19.6, "200 °C": -18.5, "300 °C": -17.3, "400 °C": -16.0}, "paths": [{"whole_spin": "singlet", "tries": 224, "path": "The lowest found. A lower one may exist.", "stages": [{"saddle_between": "the reactants' complex and the products' complex, by descents on the potential, whose saddle is like this one", "imaginary_mode_cm-1": "198i", "enthalpy_over_the_free_reactants_at_298_K_kJ_mol": {"ωB97M-V": 122.7, "PW6B95-D3(BJ)": 112.0, "PBE0-D3(BJ)": 112.5, "r²SCAN-D4": 120.7, "range": "10.7 kJ/mol, 9% of their mean size", "signs": "agree"}, "of_which_zero_point_kJ_mol": 11.0, "entropy_at_298_K_J_mol_K": -241.5, "parting": ["Si–N 2.04 Å, order 0.58", "Si–H 1.93 Å, order 0.25"], "forming": ["Si–H 1.64 Å, order 0.60", "Si–N 1.79 Å, order 0.91"], "other_bonds_between_the_two": ["Si–Si 2.89 Å, order 0.14"], "charge_on_the_first_reactants_atoms_e": 0.13, "structure_Å": "C 0.00 0.00 0.00; H -0.59 -0.74 0.56; H -0.47 0.98 0.13; H 1.00 0.04 0.46; Si 0.19 -0.50 -1.78; C 1.02 0.82 -2.81; H 1.06 0.52 -3.87; H 2.07 0.92 -2.47; H 0.54 1.80 -2.75; C 1.23 -2.04 -1.89; H 1.36 -2.36 -2.93; H 2.22 -1.80 -1.48; H 0.80 -2.87 -1.32; N -1.47 -0.76 -2.48; H -1.38 -0.55 -3.48; Si -3.02 0.29 -1.67; C -2.18 1.93 -2.19; H -1.34 2.23 -1.54; H -2.94 2.72 -2.11; H -1.82 1.92 -3.23; C -4.42 0.19 -2.93; H -4.11 -0.29 -3.87; H -5.28 -0.37 -2.54; H -4.76 1.21 -3.17; C -3.63 0.82 0.05; H -3.92 1.88 0.08; H -2.84 0.67 0.80; H -4.48 0.20 0.35; Si -2.48 -3.20 0.60; H -1.84 -4.30 1.36; H -3.92 -3.51 0.40; H -2.36 -1.94 1.38; O -1.70 -3.09 -0.84; Si -2.13 -2.41 -2.26; H -3.17 -1.25 -1.12; O -1.18 -3.19 -3.37; Si -1.44 -4.61 -4.14; H -2.28 -4.40 -5.35; H -0.12 -5.15 -4.57; H -2.11 -5.59 -3.25; O -3.60 -2.81 -2.84; Si -5.14 -3.17 -2.41; H -6.02 -2.91 -3.57; H -5.60 -2.36 -1.25; H -5.21 -4.61 -2.04"}]}], "rates": {"°C": [100, 200, 300, 400], "log10_rate_constant_cm3_per_molecule_and_s": {"ωB97M-V": [-36.2, -32.3, -29.8, -27.9], "PW6B95-D3(BJ)": [-34.7, -31.1, -28.8, -27.1], "PBE0-D3(BJ)": [-34.7, -31.2, -28.8, -27.1], "r²SCAN-D4": [-35.9, -32.1, -29.6, -27.8], "range": [1.5, 1.2, 1.0, 0.8]}, "ωB97M-V_log10_chance_per_collision": [-26.5, -22.7, -20.2, -18.4], "ωB97M-V_limited_at_300_°C_by": "a saddle", "ωB97M-V_tunnelling_factor_at_the_highest_saddle": [1.0, 1.0, 1.0, 1.0]}, "run_times": ["search over shapes, conformers and spins, with the learned potential OrbMol-v2, 2 runs (28 to 31 atoms): 100 to 125 s each on 16 vCPUs (AMD EPYC, Intel Xeon).", "ωB97X-D3(BJ) relaxations and vibrations, and single points in four functionals, in PySCF, 2 runs (17 to 28 atoms): 1,118 to 2,268 s each on 8 vCPUs (AMD EPYC).", "search over shapes, conformers and spins, with the learned potential OrbMol-v2, 2 runs (14 to 17 atoms): 17 to 73 s each on 4 vCPUs (AMD EPYC, Intel Xeon).", "ωB97X-D3(BJ) relaxations and vibrations, and single points in four functionals, in PySCF (14 atoms): 213 s on 4 vCPUs (AMD EPYC).", "ωB97X-D3(BJ) relaxations and vibrations, and single points in four functionals, in PySCF (31 atoms): 2,613 s on 32 vCPUs (AMD EPYC).", "search for a reaction's path, with the learned potential OrbMol-v2 (45 atoms): 3,916 s on 16 vCPUs (AMD EPYC).", "ωB97X-D3(BJ) saddle search and vibrations, and single points in four functionals, in PySCF (45 atoms): 11,162 s on 32 vCPUs (AMD EPYC).", "search for a reaction's path, with the learned potential OrbMol-v2 (45 atoms): 2,381 s on 32 vCPUs (AMD EPYC)."]}